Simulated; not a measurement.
{"material": "C2/m Ni₃Sn₄(001) on Pa-3 MgSe₂(100)", "family": "metals on semiconductors and insulators", "design": {"substrate": "MgSe2", "film": "Ni3Sn4", "fit": 1}, "method": "One abrupt interface between two stoichiometric slabs in vacuum, at 0 K, with the film strained to the substrate. Indices are on the axes of each space group's standard setting. Each crystal was relaxed beforehand in r²SCAN+rVV10 in VASP. The learned potential PET-MAD ranked its faces and endings, and with D3 chose the arrangement, and but for magnetic metals and some other magnets set the film's thinning and inner displacements and each slab's far face, which DFT holds as they are. r²SCAN+rVV10 in our DFT code (PAW, 480 eV, dipole correction) relaxed up to 6 Å on each side of the interface, and the same atoms of each slab alone, for up to three pairs of endings. The values are those of the pair with the highest work of separation less the cost of its two cuts, which is the potential's less what the bare slabs gain in DFT. Band edges are those of the unstrained bulk crystals in HSE06, plus any spin–orbit shift from r²SCAN in VASP, lined up by the atoms' potentials in each slab's middle, and followed to the interface along any field there.", "check_against_measurements": {"summary": "The barriers were compared with published measurements on 249 pairs, whatever face was measured and with a pair's two barriers related by its measured gap, and were 0.45 eV off for electrons and 0.53 for holes (root mean square), with the largest misses on wide gaps. Their differences between two substrates under one metal beat predicting none, though for electrons only narrowly without the gaps of over 5 eV, but those between two metals on one substrate didn't: they were 0.44 eV off against 0.38, though 70% of those measured at 0.2 eV or more had the right sign. The works were compared with those of 62 pairs, mostly from liquid drops on ceramics or glass and then raised by 28% (the median by which the solid metals' calculated surface energies exceed their liquids' measured surface tensions), and were 0.76 J/m² too high on average, most of all on nitrides, SiC and diamond, and their differences were worse than predicting none (1.04 against 0.54 J/m²). The dipole is unchecked. Where two metals' barriers were calculated to differ by 0.65 eV or more, the measured difference was typically a third of that, so a ranking of metals is the calculation's, and may not hold in real contacts. The 25 electron barriers that were calculated at 0.6 eV or less, with 1.5 eV or more for holes, were 0.5 eV too low on average. About a fifth of the library was added after this comparison: most of its magnets, ordered alloys and semimetals, every crystal of over 24 atoms, and those with Pr, Nd or a noble gas. Eleven electron barriers with those metals, seven of them Cr's, were then 0.77 eV off, or 0.43 without Cr on BN, which was 2.2 eV too low. Three more were stopped unfinished.", "properties": {"electron barrier": {"bar": "missed, with an error in a change of substrate of 0.63 eV, against a bar of 0.40 and 1.31 for predicting no change", "least_change_taken_as_resolved": "0.65 eV"}, "hole barrier": {"bar": "missed, with an error in a change of substrate of 0.80 eV, against a bar of 0.40 and 1.71 for predicting no change", "least_change_taken_as_resolved": "0.8 eV"}}, "failed": {"a barrier's change between two metals on one substrate": "an error of 0.44 eV, against a bar of 0.40 and 0.38 for predicting no change", "work of separation": "an error in a change of 1.04 J/m², against a bar of 0.45 and 0.54 for predicting no change"}}, "known_limit": "Against measurements of liquid metals on crystals with a gap, this method's works of separation did worse than predicting no change. They are those of ideal, clean faces, and can be many times the measured ones, above all on diamond, SiC and nitrides.", "warnings": ["Nothing tests how far the two crystals would react in time, or whether this interface could be grown. Other faces, endings or oxygen contents can give very different values."], "caution": "Some of these results are doubtful; see the notes after them.", "substrate": {"formula": "MgSe2", "space_group": "Pa-3", "lattice_lengths_A": [6.441, 6.441, 6.441], "face": "(100)", "cells_in_the_ending": 1, "outer_planes_before_relaxing": "Se₂, Mg₂ at 0.7 Å, Se₂ at 1.4 Å", "on_the_relaxed_bare_face": "each element's outermost atom lies at a depth of 0.0 Å for Se and 0.9 Å for Mg", "hse06_gap_eV": 2.67, "r2scan_rvv10_gap_without_spin_orbit_coupling_eV": 2.09, "spin_orbit_coupling_included": true, "bare_ionisation_energy_eV": 5.95, "bare_electron_affinity_eV": 3.29}, "film": {"formula": "Ni3Sn4", "space_group": "C2/m", "lattice_lengths_A": [12.135, 4.041, 5.201], "face": "(001)", "cells_in_the_ending": 1, "outer_planes_before_relaxing": "NiSn, Sn at 0.7 Å, Ni at 1.7 Å, Sn at 2.6 Å", "on_the_relaxed_bare_face": "each element's outermost atom lies at a depth of 0.0 Å for Sn and 0.1 Å for Ni", "note": "The lattice lengths are the unstrained crystal's, and the bare levels the strained film's.", "bare_work_function_eV": 4.43}, "fit": "5 cells of Ni₃Sn₄(001) on 3 of MgSe₂(100), with [1-10] along [010], in 124.5 Å² and 213 atoms; the film is strained by +0.8% and +0.7% in the plane and −0.5% along its normal", "values": {"electron_barrier_eV": 1.64, "hole_barrier_eV": 1.02, "work_of_separation_J_per_m2": 0.86, "shortest_distance_across_A": 2.31, "interface_dipole_eV": -0.5}, "standard_errors": {}, "definitions": {"electron_barrier_eV": "The substrate's conduction edge less the Fermi level.", "hole_barrier_eV": "The Fermi level less the substrate's valence edge.", "work_of_separation_J_per_m2": "The energy to part the interface into two relaxed slabs, with the film still strained.", "shortest_distance_across_A": "The shortest distance between an atom of the substrate and one of the film.", "interface_dipole_eV": "How far joining raises the film's levels against the substrate's, from where a common vacuum level puts them."}, "search": ["the learned potential PET-MAD, with D3's dispersion, relaxed 32 placings, and has a work of separation of 0.93 J/m² for this one", "MgSe₂ ends, before relaxing and in one cell of its face, in Se₂, Mg₂ at 0.7 Å, Se₂ at 1.4 Å", "Ni₃Sn₄ ends, before relaxing and in one cell of its face, in NiSn, Sn at 0.7 Å, Ni at 1.7 Å, Sn at 2.6 Å"], "other_endings": [], "bonding": "shortest distance across 2.31 Å (Ni–Se, the film's atom first); contacts within 1.17 times their covalent radii and 0.7 Å of both atoms' shortest: Ni–Se 4.8 per nm² at 2.31–2.47 Å, Sn–Se 4.8 per nm² at 2.66–2.95 Å", "structure": {"cell_A": [[6.441, 0.0, 0.0], [0.0, 19.323, 0.0], [0.0, 0.0, 46.08]], "symbols": "Se Se Mg Mg Se Se Se Se Mg Mg Se Se Se Se Mg Mg Se Se Se Se Mg Mg Se Se Se Se Mg Mg Se Se Se Se Mg Mg Se Se Se Se Mg Mg Se Se Se Se Mg Mg Se Se Se Se Mg Mg Se Se Se Se Mg Mg Se Se Se Se Mg Mg Se Se Se Se Mg Mg Se Se Se Se Mg Mg Se Se Se Se Mg Mg Se Se Se Se Mg Mg Se Se Se Se Mg Mg Se Se Se Se Mg Mg Se Se Se Se Mg Mg Se Se Ni Sn Sn Ni Sn Sn Ni Ni Sn Sn Ni Sn Sn Ni Ni Sn Sn Ni Sn Sn Ni Ni Sn Sn Ni Sn Sn Ni Ni Sn Sn Ni Sn Sn Ni Ni Sn Sn Ni Sn Sn Ni Ni Sn Sn Ni Sn Sn Ni Ni Sn Sn Ni Sn Sn Ni Ni Sn Sn Ni Sn Sn Ni Ni Sn Sn Ni Sn Sn Ni Ni Sn Sn Ni Sn Sn Ni Ni Sn Sn Ni Sn Sn Ni Ni Sn Sn Ni Sn Sn Ni Ni Sn Sn Ni Sn Sn Ni Ni Sn Sn Ni Sn Sn Ni", "substrate_atoms": 108, "positions_from_the_learned_potential_A": [[3.93, 4.03, 6.55], [5.73, 0.81, 6.55], [6.32, 3.25, 7.48], [3.34, 0.03, 7.48], [2.53, 2.61, 7.87], [0.69, 5.83, 7.87], [3.93, 5.73, 9.91], [5.73, 2.51, 9.9], [0.03, 19.31, 10.5], [3.18, 3.2, 10.5], [2.53, 0.69, 11.22], [0.69, 3.91, 11.22], [3.91, 3.91, 13.07], [5.76, 0.69, 13.07], [0.0, 3.22, 13.76], [3.22, 0.0, 13.76], [2.53, 2.53, 14.45], [0.69, 5.76, 14.45], [3.91, 5.76, 16.29], [5.76, 2.53, 16.29], [0.0, 0.0, 16.98], [3.22, 3.22, 16.98], [2.53, 0.69, 17.67], [0.69, 3.91, 17.67], [3.79, 3.98, 19.52], [5.7, 0.7, 19.47], [6.29, 3.23, 20.13], [3.28, 19.23, 20.28], [2.38, 2.48, 20.74], [0.6, 5.75, 20.82], [3.65, 5.9, 22.88], [5.5, 2.58, 22.69], [5.94, 19.27, 23.1], [2.98, 3.45, 23.02], [2.52, 2.19, 25.14], [0.25, 4.12, 24.1], [3.93, 10.47, 6.55], [5.73, 7.25, 6.55], [6.32, 9.69, 7.48], [3.34, 6.47, 7.48], [2.53, 9.05, 7.87], [0.69, 12.27, 7.87], [3.93, 12.17, 9.91], [5.73, 8.95, 9.9], [0.03, 6.42, 10.5], [3.18, 9.64, 10.5], [2.53, 7.13, 11.22], [0.69, 10.35, 11.22], [3.91, 10.35, 13.07], [5.76, 7.13, 13.07], [0.0, 9.66, 13.76], [3.22, 6.44, 13.76], [2.53, 8.98, 14.45], [0.69, 12.2, 14.45], [3.91, 12.2, 16.29], [5.76, 8.98, 16.29], [0.0, 6.44, 16.98], [3.22, 9.66, 16.98], [2.53, 7.13, 17.67], [0.69, 10.35, 17.67], [3.89, 10.37, 19.51], [5.67, 7.13, 19.46], [6.32, 9.63, 20.33], [3.15, 6.53, 20.23], [2.45, 9.06, 20.87], [0.82, 12.18, 20.84], [4.26, 12.45, 22.93], [5.75, 9.14, 22.87], [6.17, 6.69, 23.08], [3.37, 9.78, 23.24], [2.14, 7.38, 24.1], [1.52, 11.01, 24.55], [3.93, 16.91, 6.55], [5.73, 13.7, 6.55], [6.32, 16.13, 7.48], [3.34, 12.91, 7.48], [2.53, 15.49, 7.87], [0.69, 18.71, 7.87], [3.93, 18.61, 9.91], [5.73, 15.39, 9.9], [0.03, 12.86, 10.5], [3.18, 16.08, 10.5], [2.53, 13.57, 11.22], [0.69, 16.79, 11.22], [3.91, 16.79, 13.07], [5.76, 13.57, 13.07], [0.0, 16.1, 13.76], [3.22, 12.88, 13.76], [2.53, 15.42, 14.45], [0.69, 18.64, 14.45], [3.91, 18.64, 16.29], [5.76, 15.42, 16.29], [0.0, 12.88, 16.98], [3.22, 16.1, 16.98], [2.53, 13.57, 17.67], [0.69, 16.79, 17.67], [4.04, 16.77, 19.42], [5.87, 13.6, 19.52], [0.08, 16.12, 20.3], [3.37, 12.93, 20.22], [2.63, 15.43, 20.77], [0.7, 18.74, 20.86], [3.52, 18.75, 22.87], [6.38, 15.72, 22.89], [0.32, 13.24, 23.19], [3.93, 16.28, 22.83], [3.12, 14.17, 24.21], [0.74, 18.16, 25.12], [3.93, 19.12, 39.45], [6.08, 1.23, 39.53], [1.78, 17.7, 39.08], [6.01, 18.43, 38.05], [3.74, 19.19, 37.01], [0.66, 0.89, 36.5], [1.61, 17.75, 36.33], [2.63, 0.24, 34.71], [4.91, 1.62, 34.6], [0.5, 18.12, 33.97], [4.71, 18.84, 33.03], [2.48, 0.25, 32.09], [5.8, 1.28, 31.46], [0.35, 18.13, 31.35], [1.4, 0.62, 29.73], [2.31, 17.45, 29.6], [5.67, 18.44, 29.08], [3.48, 19.2, 28.07], [1.26, 0.59, 27.14], [4.71, 1.66, 26.57], [5.45, 18.51, 26.57], [5.22, 3.66, 39.45], [0.92, 5.1, 39.53], [3.06, 2.24, 39.08], [0.86, 2.97, 38.05], [5.03, 3.73, 37.01], [1.95, 4.75, 36.5], [2.89, 2.29, 36.33], [3.92, 4.1, 34.71], [6.2, 5.49, 34.6], [1.79, 2.66, 33.97], [6.0, 3.38, 33.03], [3.77, 4.12, 32.09], [0.65, 5.15, 31.46], [1.64, 2.67, 31.35], [2.69, 4.5, 29.72], [3.68, 2.03, 29.55], [0.63, 3.11, 28.95], [4.84, 3.81, 27.98], [2.68, 4.68, 27.02], [5.96, 5.56, 26.55], [0.61, 3.07, 26.31], [0.07, 7.53, 39.45], [2.21, 8.96, 39.53], [4.35, 6.1, 39.08], [2.15, 6.83, 38.05], [6.32, 7.59, 37.01], [3.24, 8.62, 36.5], [4.18, 6.16, 36.33], [5.2, 7.97, 34.71], [1.04, 9.35, 34.6], [3.08, 6.52, 33.97], [0.85, 7.25, 33.03], [5.06, 7.98, 32.09], [1.94, 9.01, 31.46], [2.93, 6.53, 31.35], [3.94, 8.35, 29.72], [4.94, 5.89, 29.58], [1.85, 6.95, 28.96], [6.02, 7.68, 27.98], [3.84, 8.53, 27.02], [0.73, 9.44, 26.57], [1.73, 7.04, 26.36], [1.36, 11.39, 39.45], [3.5, 12.82, 39.53], [5.64, 9.97, 39.08], [3.44, 10.7, 38.05], [1.17, 11.46, 37.01], [4.52, 12.48, 36.5], [5.47, 10.02, 36.33], [0.05, 11.83, 34.71], [2.33, 13.22, 34.6], [4.37, 10.39, 33.97], [2.13, 11.11, 33.03], [6.35, 11.85, 32.09], [3.23, 12.88, 31.46], [4.22, 10.4, 31.35], [5.19, 12.23, 29.73], [6.16, 9.74, 29.63], [3.08, 10.78, 29.02], [0.78, 11.5, 28.13], [5.05, 12.22, 27.0], [1.91, 13.26, 26.69], [2.89, 10.91, 26.53], [2.65, 15.26, 39.45], [4.79, 16.69, 39.53], [0.49, 13.83, 39.08], [4.72, 14.56, 38.05], [2.46, 15.32, 37.01], [5.81, 16.35, 36.5], [0.32, 13.89, 36.33], [1.34, 15.7, 34.71], [3.62, 17.08, 34.6], [5.65, 14.25, 33.97], [3.42, 14.98, 33.03], [1.19, 15.71, 32.09], [4.52, 16.74, 31.46], [5.5, 14.26, 31.35], [0.05, 16.05, 29.7], [1.0, 13.62, 29.65], [4.33, 14.61, 28.97], [2.07, 15.42, 28.02], [6.27, 15.92, 26.94], [3.31, 17.12, 26.52], [4.09, 14.61, 26.38]], "relaxed_positions_A": [[3.93, 4.03, 6.55], [5.73, 0.81, 6.55], [6.32, 3.25, 7.48], [3.34, 0.03, 7.48], [2.53, 2.61, 7.87], [0.69, 5.83, 7.87], [3.93, 5.73, 9.91], [5.73, 2.51, 9.9], [0.03, 19.31, 10.5], [3.18, 3.2, 10.5], [2.53, 0.69, 11.22], [0.69, 3.91, 11.22], [3.91, 3.91, 13.07], [5.76, 0.69, 13.07], [0.0, 3.22, 13.76], [3.22, 0.0, 13.76], [2.53, 2.53, 14.45], [0.69, 5.76, 14.45], [3.91, 5.76, 16.29], [5.76, 2.53, 16.29], [0.0, 0.0, 16.98], [3.22, 3.22, 16.98], [2.53, 0.69, 17.67], [0.69, 3.91, 17.67], [3.79, 3.99, 19.53], [5.69, 0.71, 19.47], [6.3, 3.24, 20.15], [3.27, 19.24, 20.28], [2.39, 2.5, 20.76], [0.59, 5.76, 20.85], [3.64, 5.9, 22.92], [5.5, 2.57, 22.71], [5.96, 19.25, 23.13], [2.96, 3.45, 23.06], [2.53, 2.18, 25.22], [0.26, 4.11, 24.12], [3.93, 10.47, 6.55], [5.73, 7.25, 6.55], [6.32, 9.69, 7.48], [3.34, 6.47, 7.48], [2.53, 9.05, 7.87], [0.69, 12.27, 7.87], [3.93, 12.17, 9.91], [5.73, 8.95, 9.9], [0.03, 6.42, 10.5], [3.18, 9.64, 10.5], [2.53, 7.13, 11.22], [0.69, 10.35, 11.22], [3.91, 10.35, 13.07], [5.76, 7.13, 13.07], [0.0, 9.66, 13.76], [3.22, 6.44, 13.76], [2.53, 8.98, 14.45], [0.69, 12.2, 14.45], [3.91, 12.2, 16.29], [5.76, 8.98, 16.29], [0.0, 6.44, 16.98], [3.22, 9.66, 16.98], [2.53, 7.13, 17.67], [0.69, 10.35, 17.67], [3.89, 10.38, 19.52], [5.67, 7.14, 19.47], [6.33, 9.65, 20.33], [3.15, 6.53, 20.25], [2.46, 9.06, 20.89], [0.81, 12.2, 20.87], [4.2, 12.45, 22.93], [5.73, 9.15, 22.86], [6.17, 6.7, 23.13], [3.35, 9.8, 23.29], [2.12, 7.4, 24.12], [1.45, 11.0, 24.56], [3.93, 16.91, 6.55], [5.73, 13.7, 6.55], [6.32, 16.13, 7.48], [3.34, 12.91, 7.48], [2.53, 15.49, 7.87], [0.69, 18.71, 7.87], [3.93, 18.61, 9.91], [5.73, 15.39, 9.9], [0.03, 12.86, 10.5], [3.18, 16.08, 10.5], [2.53, 13.57, 11.22], [0.69, 16.79, 11.22], [3.91, 16.79, 13.07], [5.76, 13.57, 13.07], [0.0, 16.1, 13.76], [3.22, 12.88, 13.76], [2.53, 15.42, 14.45], [0.69, 18.64, 14.45], [3.91, 18.64, 16.29], [5.76, 15.42, 16.29], [0.0, 12.88, 16.98], [3.22, 16.1, 16.98], [2.53, 13.57, 17.67], [0.69, 16.79, 17.67], [4.03, 16.8, 19.42], [5.86, 13.6, 19.53], [0.07, 16.12, 20.29], [3.35, 12.93, 20.23], [2.62, 15.44, 20.77], [0.68, 18.74, 20.86], [3.52, 18.77, 22.89], [6.36, 15.73, 22.91], [0.25, 13.24, 23.22], [3.91, 16.29, 22.84], [3.09, 14.19, 24.22], [0.8, 18.16, 25.13], [3.95, 19.1, 39.47], [6.1, 1.21, 39.55], [1.79, 17.68, 39.1], [6.03, 18.41, 38.07], [3.76, 19.17, 37.03], [0.68, 0.87, 36.52], [1.62, 17.73, 36.35], [2.65, 0.22, 34.73], [4.93, 1.61, 34.62], [0.52, 18.1, 33.99], [4.73, 18.82, 33.05], [2.5, 0.23, 32.11], [5.82, 1.27, 31.48], [0.37, 18.11, 31.37], [1.44, 0.61, 29.73], [2.34, 17.43, 29.61], [5.7, 18.41, 29.09], [3.51, 19.19, 28.09], [1.29, 0.57, 27.16], [4.76, 1.65, 26.61], [5.48, 18.49, 26.59], [5.24, 3.64, 39.47], [0.94, 5.08, 39.55], [3.08, 2.22, 39.1], [0.88, 2.95, 38.07], [5.05, 3.71, 37.03], [1.97, 4.74, 36.52], [2.91, 2.28, 36.35], [3.94, 4.09, 34.73], [6.21, 5.47, 34.62], [1.81, 2.64, 33.99], [6.02, 3.37, 33.05], [3.79, 4.1, 32.11], [0.67, 5.13, 31.48], [1.66, 2.65, 31.37], [2.74, 4.49, 29.73], [3.71, 2.02, 29.58], [0.66, 3.11, 28.97], [4.87, 3.79, 28.03], [2.71, 4.7, 27.04], [5.93, 5.55, 26.57], [0.62, 3.1, 26.35], [0.09, 7.51, 39.47], [2.23, 8.94, 39.55], [4.37, 6.08, 39.1], [2.17, 6.82, 38.07], [6.34, 7.58, 37.03], [3.26, 8.6, 36.52], [4.2, 6.14, 36.35], [5.22, 7.95, 34.73], [1.06, 9.33, 34.62], [3.1, 6.51, 33.99], [0.87, 7.23, 33.05], [5.08, 7.96, 32.11], [1.96, 9.0, 31.48], [2.95, 6.52, 31.37], [3.99, 8.32, 29.72], [4.97, 5.88, 29.61], [1.87, 6.93, 28.98], [6.04, 7.67, 28.01], [3.84, 8.5, 27.02], [0.7, 9.45, 26.59], [1.68, 7.02, 26.37], [1.38, 11.37, 39.47], [3.52, 12.81, 39.55], [5.66, 9.95, 39.1], [3.45, 10.68, 38.07], [1.19, 11.44, 37.03], [4.54, 12.47, 36.52], [5.49, 10.0, 36.35], [0.07, 11.81, 34.73], [2.35, 13.2, 34.62], [4.38, 10.37, 33.99], [2.15, 11.1, 33.05], [6.36, 11.83, 32.11], [3.25, 12.86, 31.48], [4.24, 10.38, 31.37], [5.22, 12.21, 29.74], [6.18, 9.72, 29.66], [3.11, 10.76, 29.04], [0.79, 11.49, 28.16], [5.07, 12.21, 27.01], [1.95, 13.23, 26.7], [2.88, 10.88, 26.56], [2.67, 15.24, 39.47], [4.81, 16.67, 39.55], [0.51, 13.81, 39.1], [4.74, 14.54, 38.07], [2.47, 15.31, 37.03], [5.83, 16.33, 36.52], [0.34, 13.87, 36.35], [1.36, 15.68, 34.73], [3.64, 17.06, 34.62], [5.67, 14.24, 33.99], [3.44, 14.96, 33.05], [1.21, 15.69, 32.11], [4.54, 16.73, 31.48], [5.52, 14.25, 31.37], [0.09, 16.02, 29.71], [1.03, 13.59, 29.67], [4.36, 14.59, 28.98], [2.08, 15.39, 28.05], [6.29, 15.9, 26.97], [3.3, 17.12, 26.53], [4.08, 14.63, 26.41]], "largest_force_eV_per_A": 0.013}, "notes_on_the_results": {"warnings": ["The joined cell has rearranged, moving an atom of Se in MgSe₂ by 1.9 Å, and another search could end elsewhere.", "The crystals have begun to react or mix, and the values include that. These atoms have lost at least half of their shortest bonds to their own crystal, and are bonded to the other: 1 Se of MgSe₂ (from Se to Ni) and 1 Se of MgSe₂ (from Mg to Ni)."]}, "run_times": ["structure search with the learned potential PET-MAD and D3 (213 atoms): 272 s on 16 vCPUs (Intel Xeon).", "r²SCAN+rVV10 potentials and edges of a bulk crystal in our DFT code (12 atoms): 12 s on 16 vCPUs (Intel Xeon).", "HSE06 band edges of a bulk crystal in our DFT code (12 atoms): 14 s on 16 vCPUs (AMD EPYC).", "r²SCAN+rVV10 relaxation of a slab in our DFT code, 3 runs (105 to 213 atoms): 317 to 2,418 s each on 16 vCPUs (Intel Xeon).", "r²SCAN+rVV10 single point of a slab in our DFT code (213 atoms): 746 s on 60 vCPUs (Intel Xeon).", "r²SCAN+rVV10 single point of a slab in our DFT code, 2 runs (105 to 108 atoms): 162 to 504 s each on 16 vCPUs (Intel Xeon)."]}